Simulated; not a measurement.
{"title": "Ordered monolayers of R–PO(OH)₂ (R = undec-10-enyl) on bare rutile TiO₂(110)", "method": "Plane-wave PAW DFT in VASP 6.6.1, at 0 K with no vibrations. rev-vdW-DF2 relaxed the structures, and r²SCAN+rVV10, optB88-vdW and BEEF-vdW are single points on those. The three vdW-DFs use VASP's recommended PAW datasets at 500 eV, and r²SCAN+rVV10 harder ones at 600 eV. The single points have real-space projectors, a dipole correction and on a metal a finer mesh of k-points than the relaxations. Smearing is Gaussian, of 0.15 eV on a metal and otherwise 0.03, and energies are extrapolated to none. At each density, rigid molecules with extended chains were packed from random starts, the learned potential PET-MAD-S with D3 relaxed and varied the best of those, and DFT relaxed the lowest few. The free molecule is the lowest of up to four conformers, with its chain extended. A second search on the potential began from the lowest arrangements of the heads and their protons that it had found with ethyl tails.", "known_errors": "This kind of calculation missed our marks against measured monolayers, each of which was compared at its measured density, or else at the one with the lowest energy per molecule. For 33 layers the change of work function was off by 0.5 to 0.6 eV (69 to 87%, by the functional), mostly too negative, which is about as poor as guessing one value. Only 8 of those were measured from a clean face, and there rev-vdW-DF2 was off by 0.4 eV (56%). The tilts of 22 were off by 23° (109%), mostly too large. The thicknesses of 13 were off by 18%, and the densities of 18 by 19%, both mostly too small. The energies are unchecked. A second, harder search of 55 random layers found a packing over 0.1 eV lower for 3 of them, by up to 0.3 eV (16%). It moved their changes of work function, which depend strongly on the packing, by about 0.14 eV (12%) on average, and by up to 1.6 eV. Finer k-points moved 16 layers' energies by at most 0.02 eV (0.3% on average). The layer is a perfect crystal with at most three molecules in its cell, on a flat face. So small a cell can space the heads unevenly, which overstates a layer's crowding. A real layer has disordered chains, domains and pinholes, and may rebuild the face, as thiolates do on Cu, Ag and Au by binding adatoms. The search started from the stated form of the head, with acidic protons free to move, so another form may be lower. No barrier to forming the layer, or to its falling apart, was calculated. The energies leave out the entropy that a gas loses on binding, and any solvent, so they don't by themselves say which density forms. ", "face": {"name": "bare rutile TiO₂(110)", "made": "The slab was cut from the bulk crystal, with 3 trilayers, of which the lowest is held. Its back has split water, which stands in for the crystal below. It keeps the lattice constants of r²SCAN+rVV10, and was relaxed again in each layer's own cell.", "caveat": "Binding on this face swings with the number of layers. On the bare slab, split water is bound about 0.1 eV (8%) more strongly than the mean for six and seven layers, and NH₃ within 2% of it. The slab's highest filled level lies in its lower half, about 0.3 eV inside the upper half's gap."}, "molecule": {"formula": "C₁₁H₂₃O₃P", "smiles": "OP(=O)(O)CCCCCCCCCC=C", "R": "undec-10-enyl"}, "equation": "R–PO(OH)₂ → RPO₃H* + H*", "notation": "* marks what is on the face, and a negative energy is downhill from the clean face and the gas. The H* is on one of the face's anions. A tilt is from the face's normal, and the thickness runs from the clean face's highest atom to each molecule's highest, both other than H, and is averaged over the cell's molecules. The change of work function is that of the vacuum level over the face, against that under the slab. It leaves out band bending.", "layers": [{"molecules_per_nm²": 5.23, "area_per_molecule_Å²": 19.1, "molecules_in_the_cell": 2, "k_points": "3×3", "energy_of_the_equation_per_molecule_eV": {"rev-vdW-DF2": -2.65, "r²SCAN+rVV10": -2.88, "optB88-vdW": -3.17, "BEEF-vdW": -1.86}, "energy_per_area_in_rev-vdW-DF2_eV_per_nm²": -13.8, "change_of_work_function_eV": {"rev-vdW-DF2": -1.16, "r²SCAN+rVV10": -1.14, "optB88-vdW": -1.16, "BEEF-vdW": -1.1}, "tilt_of_each_tail_degrees": [23, 24], "thickness_Å": 15.3, "gauche_bonds_within_the_cell's_tails": 0, "each_molecule's_bonds_to_the_face_Å": ["none", "O–Ti 1.98, O–Ti 2.18"], "packings_relaxed_with_the_potential": 476, "DFT's_other_packings_above_it_eV_per_molecule": [0.07, 0.09], "notes_on_the_results": {"doubts": ["Not every molecule has a bond to the face, going by distances.", "Protons moved as it relaxed. In each cell the molecules have given 1 to the face, where by the equation they give 2. The values are of the relaxed structure."]}}, {"molecules_per_nm²": 3.49, "area_per_molecule_Å²": 28.7, "molecules_in_the_cell": 2, "k_points": "2×3", "energy_of_the_equation_per_molecule_eV": {"rev-vdW-DF2": -3.13, "r²SCAN+rVV10": -3.41, "optB88-vdW": -3.64, "BEEF-vdW": -2.38}, "energy_per_area_in_rev-vdW-DF2_eV_per_nm²": -10.9, "change_of_work_function_eV": {"rev-vdW-DF2": -1.28, "r²SCAN+rVV10": -1.28, "optB88-vdW": -1.28, "BEEF-vdW": -1.22}, "tilt_of_each_tail_degrees": [52, 52], "thickness_Å": 10.6, "gauche_bonds_within_the_cell's_tails": 0, "each_molecule's_bonds_to_the_face_Å": ["O–Ti 2.12, O–Ti 2.14", "O–Ti 1.99"], "packings_relaxed_with_the_potential": 480, "DFT's_other_packings_above_it_eV_per_molecule": [0.07, 0.16], "notes_on_the_results": {"doubts": ["Protons moved as it relaxed. In each cell the molecules have given 1 to the face, where by the equation they give 2. The values are of the relaxed structure."]}}, {"molecules_per_nm²": 2.61, "area_per_molecule_Å²": 38.3, "molecules_in_the_cell": 1, "k_points": "3×3", "energy_of_the_equation_per_molecule_eV": {"rev-vdW-DF2": -3.37, "r²SCAN+rVV10": -3.68, "optB88-vdW": -3.87, "BEEF-vdW": -2.6}, "energy_per_area_in_rev-vdW-DF2_eV_per_nm²": -8.8, "change_of_work_function_eV": {"rev-vdW-DF2": -1.02, "r²SCAN+rVV10": -1.02, "optB88-vdW": -1.02, "BEEF-vdW": -0.95}, "tilt_of_each_tail_degrees": [63], "thickness_Å": 8.5, "gauche_bonds_within_the_cell's_tails": 0, "each_molecule's_bonds_to_the_face_Å": ["O–Ti 1.99, O–Ti 2.10"], "packings_relaxed_with_the_potential": 240, "DFT's_other_packings_above_it_eV_per_molecule": [0.06, 0.1]}], "between_the_densities": {"molecules_per_nm²_with_the_lowest_energy_per_molecule": {"rev-vdW-DF2": 2.61, "r²SCAN+rVV10": 2.61, "optB88-vdW": 2.61, "BEEF-vdW": 2.61}, "one_density_is_within_0.05_eV_of_the_lowest_in_every_method": true, "energy_of_each_added_molecule_eV": {"from 2.61 to 3.49 per nm²": {"rev-vdW-DF2": -2.4, "r²SCAN+rVV10": -2.6, "optB88-vdW": -2.9, "BEEF-vdW": -1.7}, "from 3.49 to 5.23 per nm²": {"rev-vdW-DF2": -1.7, "r²SCAN+rVV10": -1.8, "optB88-vdW": -2.2, "BEEF-vdW": -0.8}}, "note": "An added molecule's energy is a small difference between two layers, which magnifies their errors several times."}, "structure_of_one_layer": {"molecules_per_nm²": 3.49, "cell_Å": [[-8.591, 1.743, 0.0], [1.449, -6.973, 0.0], [0.0, 0.0, 48.0]], "atoms_Å": ["O -8.49 1.58 1.39 held", "H -6.45 -4.73 1.00 held", "O -4.30 0.87 2.00 held", "H -3.32 -5.46 1.43 held", "Ti -4.76 -3.49 3.27 held", "Ti -1.66 -5.23 3.27 held", "O -1.94 0.15 3.27 held", "O -2.82 -3.64 3.27 held", "O -4.30 0.87 4.54 held", "O -8.56 1.72 5.31", "Ti -4.28 0.84 6.57", "Ti -3.55 -2.64 6.54", "O -2.38 -4.22 6.58", "O -0.89 -6.28 6.53", "O -8.59 1.76 7.88", "O -4.27 0.83 8.53", "Ti -8.56 1.68 9.80", "Ti -1.62 -5.32 9.77", "O -1.92 0.10 9.88", "O -2.78 -3.69 9.78", "O -4.21 0.85 11.09", "O -4.66 -3.65 1.39 held", "H -4.07 -2.98 1.00 held", "O -0.47 -4.36 2.00 held", "H -0.94 -3.72 1.43 held", "Ti -2.38 -1.74 3.27 held", "Ti 0.72 -3.49 3.27 held", "O -6.70 -3.33 3.27 held", "O -0.44 -1.90 3.27 held", "O -0.47 -4.36 4.54 held", "O -4.73 -3.51 5.32", "Ti -0.44 -4.38 6.62", "Ti -1.16 -0.88 6.53", "O -0.00 -2.48 6.58", "O -7.09 -2.78 6.52", "O -4.76 -3.49 7.89", "O -0.38 -4.44 8.53", "Ti -4.72 -3.53 9.84", "Ti -7.73 -1.74 9.88", "O -6.68 -3.39 9.96", "O -0.38 -1.94 9.76", "O -0.50 -4.30 11.13", "O -2.28 -1.90 1.39 held", "H -1.69 -1.24 1.00 held", "O -6.68 -0.87 2.00 held", "H -7.15 -0.23 1.43 held", "Ti 0.00 0.00 3.27 held", "Ti -5.49 0.00 3.27 held", "O -4.32 -1.59 3.27 held", "O -5.20 -5.38 3.27 held", "O -6.68 -0.87 4.54 held", "O -2.35 -1.77 5.31", "Ti -6.66 -0.89 6.62", "Ti -5.93 -4.36 6.57", "O -6.22 1.01 6.57", "O -4.71 -1.04 6.53", "O -2.36 -1.75 7.86", "O -6.61 -0.94 8.54", "Ti -2.34 -1.83 9.76", "Ti -5.41 0.00 9.98", "O -4.26 -1.64 9.92", "O -5.19 -5.43 9.86", "O -6.63 -0.89 11.12", "O -2.52 0.30 12.99", "P -1.44 -0.80 12.66", "O -2.05 -1.96 11.86", "O -0.21 -0.20 11.92", "C -0.93 -1.28 14.32", "C -0.07 -2.54 14.46", "C 0.20 -2.85 15.93", "C 0.95 -4.16 16.15", "C 1.16 -4.54 17.61", "C 1.79 -5.92 17.77", "C 2.01 -6.33 19.23", "C 2.53 -7.76 19.39", "C 2.67 -8.19 20.86", "C 3.08 -9.62 21.01", "C 4.13 -10.05 21.72", "H -1.02 -3.63 11.65", "H -1.86 -1.38 14.90", "H -0.41 -0.40 14.73", "H -0.57 -3.41 13.99", "H 0.88 -2.41 13.91", "H 0.77 -2.01 16.38", "H -0.76 -2.88 16.48", "H 0.40 -4.97 15.63", "H 1.93 -4.11 15.64", "H 1.79 -3.78 18.11", "H 0.19 -4.53 18.14", "H 2.76 -5.95 17.23", "H 1.15 -6.67 17.28", "H 2.71 -5.62 19.72", "H 1.05 -6.23 19.78", "H 3.51 -7.86 18.88", "H 1.84 -8.46 18.88", "H 1.68 -8.04 21.35", "H 3.38 -7.52 21.39", "H 2.47 -10.35 20.48", "H 4.77 -9.37 22.28", "H 4.37 -11.12 21.79", "O -4.59 -3.62 11.82", "P -5.09 -3.06 13.14", "O -5.20 -1.50 13.20", "O -6.51 -3.64 13.47", "C -3.98 -3.51 14.47", "C -3.93 -5.03 14.73", "C -3.05 -5.34 15.94", "C -2.95 -6.83 16.25", "C -2.22 -7.11 17.57", "C -2.02 -8.59 17.86", "C -1.46 -8.88 19.26", "C -1.19 -10.36 19.50", "C -0.83 -10.69 20.95", "C -0.56 -12.15 21.16", "C 0.52 -12.67 21.75", "H -5.80 -1.16 12.44", "H -4.31 -2.97 15.38", "H -2.98 -3.13 14.20", "H -4.95 -5.41 14.90", "H -3.54 -5.54 13.83", "H -2.03 -4.94 15.77", "H -3.45 -4.81 16.82", "H -3.96 -7.27 16.31", "H -2.44 -7.34 15.41", "H -1.23 -6.60 17.57", "H -2.79 -6.65 18.40", "H -1.34 -9.03 17.10", "H -2.98 -9.12 17.74", "H -0.53 -8.30 19.41", "H -2.19 -8.51 20.01", "H -0.38 -10.71 18.83", "H -2.09 -10.95 19.21", "H -1.67 -10.38 21.60", "H 0.05 -10.10 21.28", "H -1.34 -12.83 20.78", "H 1.31 -12.04 22.15", "H 0.64 -13.75 21.87", "H -3.21 0.50 12.27", "H -6.83 -4.34 12.77"]}, "run_times": ["rev-vdW-DF2 relaxation of a molecule in VASP, with the learned potential PET-MAD-S choosing the steps, 3 runs (38 atoms): 414 to 546 s each on 32 vCPUs (AMD EPYC, Intel Xeon).", "single points of a molecule in VASP, in rev-vdW-DF2, optB88-vdW, BEEF-vdW (38 atoms): 464 s on 32 vCPUs (AMD EPYC).", "single points of a molecule in VASP, in r²SCAN+rVV10 (38 atoms): 563 s on 32 vCPUs (AMD EPYC).", "search over packings with the learned potential PET-MAD-S and D3, 20 runs (68 to 139 atoms): 606 to 1,783 s each on 32 vCPUs (AMD EPYC, Intel Xeon).", "rev-vdW-DF2 relaxation in VASP, with the learned potential PET-MAD-S choosing the steps, 12 runs (63 to 139 atoms): 489 to 1,291 s each on 32 vCPUs (AMD EPYC, Intel Xeon).", "rev-vdW-DF2 relaxation in VASP, with the learned potential PET-MAD-S choosing the steps, 3 runs (42 atoms): 893 to 1,228 s each on 16 vCPUs (AMD EPYC).", "single points in VASP, in rev-vdW-DF2, optB88-vdW, BEEF-vdW, 4 runs (63 to 139 atoms): 496 to 743 s each on 32 vCPUs (AMD EPYC).", "single points in VASP, in r²SCAN+rVV10, 5 runs (42 to 139 atoms): 709 to 2,045 s each on 32 vCPUs (AMD EPYC, Intel Xeon).", "single points in VASP, in rev-vdW-DF2, with spin, 3 runs (80 to 139 atoms): 415 to 969 s each on 32 vCPUs (AMD EPYC, Intel Xeon).", "single points in VASP, in rev-vdW-DF2, optB88-vdW, BEEF-vdW (42 atoms): 888 s on 16 vCPUs (AMD EPYC).", "search over packings with the learned potential PET-MAD-S and D3, 10 runs (55 to 80 atoms): 195 to 706 s each on 16 vCPUs (AMD EPYC, Intel Xeon)."]}